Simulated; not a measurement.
{"property": "segregation of a dopant, solute or vacancy to a planar fault", "host": "SiC", "host_structure": "4H", "fault": "double Shockley stacking fault (6,2) on (0 0 0 1)", "guest": "As on a site of Si, at a charge of +1", "series": ["Guests on sites of Si at the double Shockley stacking fault (6,2) on (0 0 0 1) in 4H-SiC"], "definition": "A segregation energy is that of the cell with the guest at a site, less that with it at the reference, 14.2 Å from the fault's middle. A negative one means that the fault binds the guest. The fault's numbers are Zhdanov's, counted towards the Si face. The cell has a uniform background of opposite charge, and no free carriers. The record is for this charge alone, which needn't be the stable one. The fault is polar: in r²SCAN an electron's potential energy steps by −0.258 eV across it, as the height rises towards the cation face. So a positive guest lies 0.258 eV higher anywhere above the fault, until free carriers screen the step. Its energies are shifted to count from the crystal on the other side, with the repeated cell's own field taken out. Every method takes r²SCAN's step, so they agree more than they otherwise would. The perfect crystal has two unlike sites, and the reference is the lower, which is cubic. Far from the fault the hexagonal one lies 0.001 eV higher in r²SCAN, and that much of such a site's energy isn't the fault's doing.", "method": "r²SCAN in VASP 6.6.1, with plane waves and PAW, in a fixed periodic cell of 288 sites, in which the faults lie 30 Å apart and the guest 10.7 Å from its images. The learned potential PET-MAD, which knows no charge, relaxed 24 starts, with the guest or its neighbours pushed off each site. r²SCAN relaxed every atom, from each ideal site, shaken and without symmetry. It took the PAW files C, Si and As, and our own optimiser moved the atoms. Any Bader charges are critic2's, on VASP's grid, and any moments are within the PAW spheres. The plane waves had a cutoff of 500 eV, with Gaussian smearing of 0.01 eV, and energies are taken to zero width. The k-mesh was 2×2×1, shifted off Γ. Each final structure was run with and without spin, unless it had closed shells and a gap of over 0.4 eV, and the lower state kept. HSE06 and PBEsol repeated the main sites as single points on r²SCAN's structures, at 500 and 500 eV. The structures were scaled by 1.001 for PBEsol, which brings the pure host to that functional's own volume. HSE06 began from r²SCAN's spin, at the one k-point (¼, ¼, ¼) and with a coarser grid for the orbitals, and its energies add r²SCAN's change from those to its own mesh and grid. There is no spin–orbit coupling, and no vibration or temperature. Neighbours are listed out to 2.30 Å, or to 1.22 times the nearest one's distance if that is more. The clean fault's and the perfect crystal's values are from smaller cells, with their own meshes and cutoffs. VASP's warning BRMIX is harmless where it comes from starting a charged cell with neutral atoms' densities.", "known_errors": "No segregation energy has been checked against a measurement. Wider or longer cells moved ten guests' energies by 0.003 eV (3%) on average, and at most by 0.019. A search with about three times the starts, and harder shakes, changed one of 32 cases drawn at random by over 0.01 eV: an interstitial H, by 0.08. None of those guests had a lone pair. Any checks and tests that are quoted were made in another program, our DFT code, on like cells. On 33 cases in semiconductors, the two programs' segregation energies differed on average by 0.005 eV (2%) in r²SCAN and 0.004 (2%) in HSE06, and at most by 0.04 of 1.5 eV.", "segregation_energy_on_the_site_nearest_the_fault's_middle_eV": {"r2SCAN": 0.088, "HSE06": 0.087, "PBEsol": 0.089}, "agreement": "The methods agree on the sign. They span 0.002, or 2% of their mean size.", "lowest_site_near_the_fault": {"height_ang": -3.46, "segregation_energy_eV": {"r2SCAN": 0.023, "HSE06": 0.02, "PBEsol": 0.026}}, "sites": [{"height_ang": -0.95, "segregation_energy_eV": {"r2SCAN": 0.088, "HSE06": 0.087, "PBEsol": 0.089}, "r2SCAN": {"without_the_guest": {"stacking": "cubic", "neighbours_ang": "3 C at 1.883, 1 C at 1.888"}, "neighbours_ang": "4 C at 1.928", "move_off_the_site_ang": 0.0, "bader_charge_e": 1.3, "gap_on_a_mesh_that_misses_the_band_edges_eV": 1.96}}, {"height_ang": 1.57, "segregation_energy_eV": {"r2SCAN": 0.153, "HSE06": 0.154, "PBEsol": 0.153}, "r2SCAN": {"without_the_guest": {"stacking": "cubic", "neighbours_ang": "3 C at 1.883, 1 C at 1.888"}, "neighbours_ang": "4 C at 1.927", "move_off_the_site_ang": 0.0, "bader_charge_e": 1.3, "gap_on_a_mesh_that_misses_the_band_edges_eV": 1.92}}, {"height_ang": -3.46, "segregation_energy_eV": {"r2SCAN": 0.023, "HSE06": 0.02, "PBEsol": 0.026}, "r2SCAN": {"without_the_guest": {"stacking": "cubic", "neighbours_ang": "3 C at 1.883, 1 C at 1.888"}, "neighbours_ang": "4 C at 1.928", "move_off_the_site_ang": 0.0, "bader_charge_e": 1.3, "gap_on_a_mesh_that_misses_the_band_edges_eV": 2.04}}, {"height_ang": 4.08, "segregation_energy_eV": {"r2SCAN": 0.221}, "r2SCAN": {"without_the_guest": {"stacking": "cubic", "neighbours_ang": "4 C at 1.884"}, "neighbours_ang": "4 C at 1.926", "move_off_the_site_ang": 0.0, "bader_charge_e": 1.3, "gap_on_a_mesh_that_misses_the_band_edges_eV": 1.93}}, {"height_ang": -13.53, "segregation_energy_eV": {"r2SCAN": 0.001}, "r2SCAN": {"without_the_guest": {"stacking": "hexagonal", "neighbours_ang": "3 C at 1.885, 1 C at 1.892"}, "neighbours_ang": "3 C at 1.928, 1 C at 1.936", "move_off_the_site_ang": 0.0, "bader_charge_e": 1.3, "gap_on_a_mesh_that_misses_the_band_edges_eV": 2.4}}, {"height_ang": 14.15, "role": "the reference", "stands_at_eV": 0.258, "r2SCAN": {"without_the_guest": {"stacking": "cubic", "neighbours_ang": "4 C at 1.883"}, "neighbours_ang": "4 C at 1.923", "move_off_the_site_ang": 0.01, "bader_charge_e": 1.3, "gap_on_a_mesh_that_misses_the_band_edges_eV": 2.35}}], "clean_fault_r2SCAN": {"energy_mJ_per_m2": -1.0, "expansion_along_the_normal_ang": -0.014, "volume_for_each_site_ang3": 10.31}, "perfect_crystal_r2SCAN": {"space_group": "P6_3mc (186)", "unstrained_cell_to_which_the_indices_refer": {"a_ang": 3.076, "b_ang": 3.076, "c_ang": 10.071, "alpha": 90.0, "beta": 90.0, "gamma": 120.0}, "bulk_modulus_at_fixed_shape_and_sites_GPa": 228, "unstrained_gap_on_its_own_denser_mesh_eV": 2.61}, "structures_r2SCAN": {"about": "The atoms are those nearest the guest, in Å from it, with z along the fault's normal.", "cell_ang": [[9.228, -5.328, 0.0], [0.0, 10.655, 0.0], [-1.538, 0.888, 30.199]], "at_a_height_of_-0.95_ang": ["As 0.000 0.000 0.000", "C 1.573 -0.908 -0.644", "C -1.573 -0.908 -0.644", "C 0.000 1.816 -0.644", "C 0.000 0.000 1.929", "Si 1.561 2.683 0.008", "Si 3.103 0.011 0.008", "Si -1.543 -2.692 0.008", "Si 1.542 -2.693 0.008", "Si -3.103 0.011 0.008", "Si -1.561 2.682 0.008", "Si -1.561 0.901 2.535", "Si 1.561 0.901 2.535", "Si 0.000 -1.803 2.535", "Si 1.543 -0.891 -2.552", "Si -1.543 -0.890 -2.552", "Si 0.000 1.782 -2.552"], "at_the_reference": ["As 0.000 0.000 0.000", "C 1.570 -0.906 -0.644", "C 0.000 1.812 -0.644", "C -1.570 -0.906 -0.644", "C 0.001 -0.001 1.924", "Si 1.561 2.682 0.002", "Si 3.103 0.011 0.002", "Si -1.542 -2.693 0.002", "Si 1.542 -2.693 0.003", "Si -3.103 0.011 0.002", "Si -1.561 2.682 0.002", "Si -1.560 0.901 2.535", "Si 1.562 0.901 2.534", "Si 0.001 -1.804 2.535", "Si 1.545 -0.892 -2.558", "Si -1.546 -0.892 -2.558", "Si -0.001 1.785 -2.558", "C -0.001 0.000 -3.151"]}, "run_times": ["r²SCAN relaxation of the perfect crystal, in VASP (8 atoms): 614 s on 16 vCPUs (AMD EPYC).", "r²SCAN relaxation of a fault, with single points of it and of the perfect crystal, in VASP, 2 runs (24 to 40 atoms): 540 to 1,242 s each on 32 vCPUs (AMD EPYC).", "a search of a guest's sites and forms on the learned potential PET-MAD (288 atoms): 128 s on 16 vCPUs (AMD EPYC).", "r²SCAN runs of the wide cell without a guest, in VASP, 2 runs (288 atoms): 897 to 5,371 s each on 32 vCPUs (AMD EPYC, Intel Xeon).", "r²SCAN relaxation and single point of a guest at one site, in VASP, 6 runs (288 atoms): 4,729 to 6,467 s each on 32 vCPUs (AMD EPYC).", "HSE06 single points on r²SCAN's structures, in VASP, 4 runs (288 atoms): 2,631 to 5,246 s each on 32 vCPUs (AMD EPYC, Intel Xeon).", "PBEsol search for the perfect crystal's volume, in VASP (8 atoms): 41 s on 16 vCPUs (AMD EPYC).", "PBEsol single points on r²SCAN's structures, in VASP, 4 runs (288 atoms): 423 to 505 s each on 32 vCPUs (AMD EPYC, Intel Xeon)."]}